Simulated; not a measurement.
{"material": "Fm-3m Cu(111) on P6₃/m Sr₃GaN₃(0001)", "family": "metals on semiconductors and insulators", "design": {"substrate": "Sr3GaN3", "film": "Cu", "fit": 1}, "method": "One abrupt interface between two stoichiometric slabs in vacuum, at 0 K, with the film strained to the substrate. Indices are on the axes of each space group's standard setting. Each crystal was relaxed beforehand in r²SCAN+rVV10 in VASP. The learned potential PET-MAD ranked its faces and endings, and with D3 chose the arrangement, and but for magnetic metals and some other magnets set the film's thinning and inner displacements and each slab's far face, which DFT holds as they are. r²SCAN+rVV10 in our DFT code (PAW, 480 eV, dipole correction) relaxed up to 6 Å on each side of the interface, and the same atoms of each slab alone, for up to three pairs of endings. The values are those of the pair with the highest work of separation less the cost of its two cuts, which is the potential's less what the bare slabs gain in DFT. Band edges are those of the unstrained bulk crystals in HSE06, plus any spin–orbit shift from r²SCAN in VASP, lined up by the atoms' potentials in each slab's middle, and followed to the interface along any field there.", "check_against_measurements": {"summary": "The barriers were compared with published measurements on 249 pairs, whatever face was measured and with a pair's two barriers related by its measured gap, and were 0.45 eV off for electrons and 0.53 for holes (root mean square), with the largest misses on wide gaps. Their differences between two substrates under one metal beat predicting none, though for electrons only narrowly without the gaps of over 5 eV, but those between two metals on one substrate didn't: they were 0.44 eV off against 0.38, though 70% of those measured at 0.2 eV or more had the right sign. The works were compared with those of 62 pairs, mostly from liquid drops on ceramics or glass and then raised by 28% (the median by which the solid metals' calculated surface energies exceed their liquids' measured surface tensions), and were 0.76 J/m² too high on average, most of all on nitrides, SiC and diamond, and their differences were worse than predicting none (1.04 against 0.54 J/m²). The dipole is unchecked. Where two metals' barriers were calculated to differ by 0.65 eV or more, the measured difference was typically a third of that, so a ranking of metals is the calculation's, and may not hold in real contacts. The 25 electron barriers that were calculated at 0.6 eV or less, with 1.5 eV or more for holes, were 0.5 eV too low on average. About a fifth of the library was added after this comparison: most of its magnets, ordered alloys and semimetals, every crystal of over 24 atoms, and those with Pr, Nd or a noble gas. Eleven electron barriers with those metals, seven of them Cr's, were then 0.77 eV off, or 0.43 without Cr on BN, which was 2.2 eV too low. Three more were stopped unfinished.", "properties": {"electron barrier": {"bar": "missed, with an error in a change of substrate of 0.63 eV, against a bar of 0.40 and 1.31 for predicting no change", "least_change_taken_as_resolved": "0.65 eV"}, "hole barrier": {"bar": "missed, with an error in a change of substrate of 0.80 eV, against a bar of 0.40 and 1.71 for predicting no change", "least_change_taken_as_resolved": "0.8 eV"}}, "failed": {"a barrier's change between two metals on one substrate": "an error of 0.44 eV, against a bar of 0.40 and 0.38 for predicting no change", "work of separation": "an error in a change of 1.04 J/m², against a bar of 0.45 and 0.54 for predicting no change"}}, "warnings": ["Nothing tests how far the two crystals would react in time, or whether this interface could be grown. Other faces, endings or oxygen contents can give very different values."], "caution": "Some of these results are doubtful; see the notes after them.", "substrate": {"formula": "Sr3GaN3", "space_group": "P6_3/m", "lattice_lengths_A": [7.549, 7.549, 5.401], "face": "(0001)", "cells_in_the_ending": 1, "outer_planes_before_relaxing": "Sr₃GaN₃, Sr₃GaN₃ at 2.7 Å", "on_the_relaxed_bare_face": "each element's outermost atom lies at a depth of 0.0 Å for Ga, 0.1 Å for Sr and 0.2 Å for N", "hse06_gap_eV": 1.42, "r2scan_rvv10_gap_without_spin_orbit_coupling_eV": 0.83, "spin_orbit_coupling_included": true, "bare_ionisation_energy_eV": 4.11, "bare_electron_affinity_eV": 2.69}, "film": {"formula": "Cu", "space_group": "Fm-3m", "lattice_lengths_A": [3.569, 3.569, 3.569], "face": "(111)", "cells_in_the_ending": 1, "outer_planes_before_relaxing": "Cu, Cu at 2.1 Å", "note": "The lattice lengths are the unstrained crystal's, and the bare levels the strained film's.", "bare_work_function_eV": 4.93}, "fit": "9 cells of Cu(111) on 1 of Sr₃GaN₃(0001), with [01-1] along [11-20], in 49.3 Å² and 117 atoms; the film is strained by −0.3% and −0.3% in the plane and +0.2% along its normal", "values": {"electron_barrier_eV": -0.25, "hole_barrier_eV": 1.67, "work_of_separation_J_per_m2": 1.35, "shortest_distance_across_A": 2.1, "interface_dipole_eV": 2.49}, "standard_errors": {"electron_barrier_eV": 0.25, "hole_barrier_eV": 0.25, "interface_dipole_eV": 0.25}, "definitions": {"electron_barrier_eV": "The substrate's conduction edge less the Fermi level.", "hole_barrier_eV": "The Fermi level less the substrate's valence edge.", "work_of_separation_J_per_m2": "The energy to part the interface into two relaxed slabs, with the film still strained.", "shortest_distance_across_A": "The shortest distance between an atom of the substrate and one of the film.", "interface_dipole_eV": "How far joining raises the film's levels against the substrate's, from where a common vacuum level puts them.", "standard_errors": "Rough allowances for tied endings, a field in a slab, charge in r²SCAN's bands or a semimetal's gap on the k-mesh. They aren't statistical, and leave out the method's own error."}, "search": ["the learned potential PET-MAD, with D3's dispersion, relaxed 32 placings, and has a work of separation of 1.60 J/m² for this one", "Sr₃GaN₃ ends, before relaxing and in one cell of its face, in Sr₃GaN₃, Sr₃GaN₃ at 2.7 Å"], "other_endings": [], "bonding": "shortest distance across 2.10 Å (Cu–N, the film's atom first); contacts within 1.17 times their covalent radii and 0.7 Å of both atoms' shortest: Cu–N 6.1 per nm² at 2.10–2.11 Å, Cu–Ga 2.0 per nm² at 2.47 Å, Cu–Sr 12.2 per nm² at 2.86–3.46 Å", "structure": {"cell_A": [[7.549, 0.0, 0.0], [-3.774, 6.537, 0.0], [0.0, 0.0, 48.0]], "symbols": "Sr Sr Sr Ga N N N Sr Sr Sr Ga N N N Sr Sr Sr Ga N N N Sr Sr Sr Ga N N N Sr Sr Sr Ga N N N Sr Sr Sr Ga N N N Sr Sr Sr Ga N N N Sr Sr Sr Ga N N N Sr Sr Sr Ga N N N Cu Cu Cu Cu Cu Cu Cu Cu Cu Cu Cu Cu Cu Cu Cu Cu Cu Cu Cu Cu Cu Cu Cu Cu Cu Cu Cu Cu Cu Cu Cu Cu Cu Cu Cu Cu Cu Cu Cu Cu Cu Cu Cu Cu Cu Cu Cu Cu Cu Cu Cu Cu Cu Cu", "substrate_atoms": 63, "positions_from_the_learned_potential_A": [[-2.22, 4.7, 6.93], [1.41, 6.11, 6.93], [0.81, 2.26, 6.93], [3.77, 2.18, 6.78], [2.89, 3.89, 6.95], [5.69, 2.08, 6.95], [2.72, 0.56, 6.95], [5.91, 1.87, 9.58], [2.44, 0.48, 9.58], [2.97, 4.19, 9.58], [-0.0, 4.36, 9.55], [0.78, 2.62, 9.56], [-1.9, 4.55, 9.56], [1.12, 5.91, 9.56], [-2.15, 4.68, 12.27], [1.35, 6.06, 12.27], [0.8, 2.34, 12.27], [3.77, 2.18, 12.27], [2.97, 3.91, 12.27], [5.68, 2.01, 12.27], [2.68, 0.62, 12.27], [5.92, 1.86, 14.98], [2.42, 0.48, 14.98], [2.98, 4.2, 14.98], [-0.0, 4.36, 14.98], [0.8, 2.62, 14.98], [-1.9, 4.53, 14.98], [1.1, 5.92, 14.98], [-2.15, 4.68, 17.68], [1.35, 6.06, 17.68], [0.8, 2.34, 17.68], [3.77, 2.18, 17.68], [2.97, 3.91, 17.68], [5.68, 2.01, 17.68], [2.68, 0.62, 17.68], [5.92, 1.86, 20.38], [2.42, 0.48, 20.38], [2.98, 4.2, 20.38], [-0.0, 4.36, 20.38], [0.8, 2.62, 20.38], [-1.9, 4.53, 20.38], [1.1, 5.92, 20.38], [-2.15, 4.68, 23.08], [1.35, 6.06, 23.08], [0.8, 2.34, 23.08], [3.77, 2.18, 23.08], [2.97, 3.91, 23.08], [5.68, 2.01, 23.08], [2.68, 0.62, 23.08], [5.91, 1.87, 25.75], [2.44, 0.48, 25.74], [2.98, 4.19, 25.74], [0.0, 4.36, 25.78], [0.79, 2.62, 25.78], [-1.9, 4.54, 25.78], [1.11, 5.91, 25.78], [-2.2, 4.72, 28.37], [1.42, 6.08, 28.37], [0.78, 2.26, 28.37], [3.78, 2.17, 28.71], [2.88, 3.89, 28.52], [5.71, 2.08, 28.52], [2.73, 0.54, 28.53], [5.04, 1.44, 41.22], [5.04, 2.89, 39.18], [3.78, 2.17, 37.15], [5.04, 1.45, 35.12], [5.06, 2.89, 33.11], [3.78, 2.17, 31.2], [-1.25, 3.62, 41.22], [-1.25, 5.07, 39.18], [-2.51, 4.35, 37.15], [-1.25, 3.64, 35.11], [-1.22, 5.12, 33.06], [-2.48, 4.38, 31.19], [0.01, 5.8, 41.22], [3.78, 0.71, 39.18], [-1.25, 6.53, 37.15], [0.01, 5.8, 35.12], [3.76, 0.7, 33.1], [2.56, 0.11, 30.58], [0.01, 1.44, 41.22], [0.01, 2.89, 39.18], [-1.25, 2.17, 37.15], [0.01, 1.44, 35.1], [-0.05, 2.91, 33.06], [6.18, 2.15, 30.57], [1.27, 3.62, 41.22], [1.27, 5.07, 39.18], [0.01, 4.35, 37.15], [1.25, 3.62, 35.12], [1.28, 5.03, 33.07], [0.01, 4.35, 31.01], [2.53, 5.8, 41.22], [6.3, 0.71, 39.18], [1.26, 6.53, 37.15], [2.52, 5.81, 35.1], [6.32, 0.77, 33.04], [1.27, 6.48, 31.2], [2.53, 1.44, 41.22], [2.53, 2.89, 39.18], [1.26, 2.17, 37.15], [2.52, 1.44, 35.12], [2.51, 2.92, 33.11], [1.22, 2.19, 31.19], [3.78, 3.62, 41.22], [3.78, 5.07, 39.18], [2.52, 4.35, 37.15], [3.78, 3.63, 35.12], [3.73, 5.08, 33.04], [2.6, 4.26, 30.57], [-2.51, 5.8, 41.22], [1.27, 0.71, 39.18], [-3.77, 6.53, 37.15], [-2.52, 5.8, 35.09], [1.29, 0.67, 33.04], [-3.77, 6.53, 31.01]], "relaxed_positions_A": [[-2.22, 4.7, 6.93], [1.41, 6.11, 6.93], [0.81, 2.26, 6.93], [3.77, 2.18, 6.78], [2.89, 3.89, 6.95], [5.69, 2.08, 6.95], [2.72, 0.56, 6.95], [5.91, 1.87, 9.58], [2.44, 0.48, 9.58], [2.97, 4.19, 9.58], [-0.0, 4.36, 9.55], [0.78, 2.62, 9.56], [-1.9, 4.55, 9.56], [1.12, 5.91, 9.56], [-2.15, 4.68, 12.27], [1.35, 6.06, 12.27], [0.8, 2.34, 12.27], [3.77, 2.18, 12.27], [2.97, 3.91, 12.27], [5.68, 2.01, 12.27], [2.68, 0.62, 12.27], [5.92, 1.86, 14.98], [2.42, 0.48, 14.98], [2.98, 4.2, 14.98], [0.0, 4.36, 14.98], [0.8, 2.62, 14.98], [-1.9, 4.53, 14.98], [1.1, 5.92, 14.98], [-2.15, 4.68, 17.68], [1.35, 6.06, 17.68], [0.8, 2.34, 17.68], [3.77, 2.18, 17.68], [2.97, 3.91, 17.68], [5.68, 2.01, 17.68], [2.68, 0.62, 17.68], [5.92, 1.86, 20.38], [2.42, 0.48, 20.38], [2.98, 4.2, 20.38], [0.0, 4.36, 20.38], [0.8, 2.62, 20.38], [-1.9, 4.53, 20.38], [1.1, 5.92, 20.38], [-2.15, 4.68, 23.08], [1.35, 6.06, 23.08], [0.8, 2.34, 23.08], [3.77, 2.18, 23.08], [2.97, 3.91, 23.08], [5.68, 2.01, 23.08], [2.68, 0.62, 23.08], [5.9, 1.88, 25.76], [2.45, 0.48, 25.76], [2.97, 4.17, 25.76], [0.0, 4.36, 25.76], [0.79, 2.62, 25.76], [-1.9, 4.54, 25.76], [1.11, 5.91, 25.76], [-2.19, 4.72, 28.37], [1.41, 6.07, 28.37], [0.79, 2.28, 28.37], [3.78, 2.18, 28.73], [2.89, 3.89, 28.48], [5.71, 2.08, 28.48], [2.73, 0.55, 28.48], [5.04, 1.44, 41.26], [5.04, 2.89, 39.23], [3.78, 2.17, 37.19], [5.03, 1.44, 35.14], [5.06, 2.89, 33.11], [3.78, 2.17, 31.2], [-1.25, 3.62, 41.26], [-1.25, 5.07, 39.23], [-2.51, 4.35, 37.19], [-1.26, 3.64, 35.14], [-1.23, 5.11, 33.08], [-2.47, 4.39, 31.2], [0.01, 5.8, 41.26], [3.78, 0.71, 39.23], [-1.26, 6.53, 37.19], [0.01, 5.8, 35.14], [3.76, 0.7, 33.11], [2.56, 0.11, 30.54], [0.01, 1.44, 41.26], [0.01, 2.89, 39.23], [-1.26, 2.17, 37.19], [0.01, 1.44, 35.12], [-0.04, 2.91, 33.08], [6.17, 2.15, 30.54], [1.27, 3.62, 41.26], [1.27, 5.07, 39.23], [0.0, 4.35, 37.19], [1.25, 3.62, 35.14], [1.28, 5.03, 33.08], [0.0, 4.35, 31.02], [2.52, 5.8, 41.26], [6.3, 0.71, 39.23], [1.26, 6.53, 37.19], [2.52, 5.82, 35.13], [6.31, 0.76, 33.06], [1.28, 6.47, 31.19], [2.52, 1.44, 41.26], [2.52, 2.89, 39.23], [1.26, 2.17, 37.19], [2.52, 1.45, 35.14], [2.51, 2.92, 33.11], [1.21, 2.19, 31.19], [3.78, 3.62, 41.26], [3.78, 5.07, 39.23], [2.52, 4.35, 37.19], [3.78, 3.63, 35.14], [3.73, 5.08, 33.06], [2.61, 4.26, 30.54], [-2.51, 5.8, 41.26], [1.27, 0.71, 39.23], [-3.77, 6.53, 37.19], [-2.52, 5.8, 35.13], [1.29, 0.69, 33.06], [-3.77, 6.53, 31.02]], "largest_force_eV_per_A": 0.014}, "notes_on_the_results": {"known_limit": "Against measurements of liquid metals on crystals with a gap, this method's works of separation did worse than predicting no change. They are those of ideal, clean faces, and can be many times the measured ones, above all on diamond, SiC and nitrides. ", "warnings": ["The Fermi level has reached r²SCAN's own conduction band, whose carriers hold it back, so the barriers are less sure. The edges are read just behind the relaxed atoms.", "A negative barrier's size isn't reliable, since the edges were corrected after the charge had settled, and the k-mesh misses the band's extremum. It means that there is little or no barrier, and that the other is about the gap."]}, "run_times": ["structure search with the learned potential PET-MAD and D3 (117 atoms): 113 s on 16 vCPUs (Intel Xeon).", "r²SCAN+rVV10 potentials and edges of a bulk crystal in our DFT code (14 atoms): 10 s on 16 vCPUs (AMD EPYC).", "HSE06 band edges of a bulk crystal in our DFT code (14 atoms): 19 s on 16 vCPUs (AMD EPYC).", "r²SCAN+rVV10 relaxation of a slab in our DFT code, 3 runs (54 to 117 atoms): 122 to 942 s each on 16 vCPUs (AMD EPYC).", "r²SCAN+rVV10 single point of a slab in our DFT code (117 atoms): 245 s on 60 vCPUs (AMD EPYC).", "r²SCAN+rVV10 single point of a slab in our DFT code, 2 runs (54 to 63 atoms): 170 to 191 s each on 16 vCPUs (AMD EPYC)."]}